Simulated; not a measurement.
{"property": "ideal tensile strength", "host": "Cu", "host_structure": "fcc", "load": "tension along [1 1 0]", "guest": "Mn on 1 of 16 Cu sites", "cell": "Cu15Mn", "series": ["The ideal strength of fcc Cu in tension along [1 1 0], with a guest on 1 of 16 Cu sites", "The ideal strength of fcc Cu in tension along [1 1 0], by its share of Mn on Cu sites"], "definition": "The crystal is stretched along [1 1 0], which is z, with its atoms and the other five stresses relaxed. The x axis is along [0 0 1]. The guests form an ordered, neutral superlattice, whether or not so much would dissolve. Its planes of guests can set the peak, so a random solution's strength may be quite different. The ideal strength is the first peak of the true stress against the engineering strain, along a path that keeps the cell's periodicity and the symmetry that the load leaves. It is an upper bound for a crystal with no defects, and real ones usually fail far below it.", "method": "r²SCAN, PBEsol and RPBE each relaxed the crystal and followed its own path, in VASP 6.6.1 (a patched build), in a cell of 16 atoms with 729 k-points and Methfessel–Paxton smearing of 0.5 eV. All values are from plane waves to 600 eV and the PAW datasets Cu_GW and Mn_sv_GW. Stresses were corrected for the basis's Pulay stress. An optimiser of ours relaxed whatever the load's symmetry leaves free, until what was left should change the stress by about 1% or 0.02 GPa, though a point, even the peak, can be some 6% high where the crystal is about to give way. The highest point was then nudged, within that symmetry, and relaxed again more tightly. A fall of under 2% or 0.12 GPa isn't counted as a peak. The peak is the highest calculated point, so its strain can be off by half a step, and its stress can be about 2% low. The runs had collinear spin, from a moment on the guest. With no load, the cell was also relaxed from a shake, which found nothing over 0.015 eV lower. The pure host's path, on its own usual k-mesh, was tested near its highest stress, and further back if it was unstable there. The test took the phonons by finite displacements (Phonopy), at the 32 wavevectors of a supercell of 32 atoms with 288 k-points, and long waves in every direction from the elastic constants under that stress. It misses instabilities at other wavevectors, and any that has healed by that strain. Wavevectors are in the conventional cell's reciprocal vectors. There is no spin–orbit coupling, zero-point motion or temperature.", "known_errors": "Values of this sort haven't been checked against measurements. In a sample of cases, a finer k-mesh with less smearing moved most peaks by under 1%, but several metals' by up to 7%. Where a curve pauses, the mesh can also decide whether that pause counts as the first peak, and so change the value severalfold. Single points in a second code, our DFT code, on the same structures gave most peak stresses within 2%, and all over 1 GPa within 6%. A metal's first slope is less certain than its peak. In tests of a metal with a guest, the finer mesh moved changes from the pure host of under 20% by up to 2 percentage points, so a smaller change means little.", "peak_stress_GPa": {"r2SCAN": 4.97, "PBEsol": 5.39, "RPBE": 4.19}, "strain_at_the_peak_percent": {"r2SCAN": 7.5, "PBEsol": 7.5, "RPBE": 7.5}, "how_the_path_ends": {"r2SCAN, PBEsol and RPBE": "The stress passes through a smooth peak."}, "earlier_instability": "Whether a distortion that the path forbids sets in earlier wasn't tested. In r²SCAN, in the pure host, no tested phonon or long wave is clearly unstable at a strain of 6.2%, where the stress is 98% of its highest.", "pure_host_peak_stress_on_the_same_k_points_GPa": {"r2SCAN": 5.43, "PBEsol": 5.67, "RPBE": 4.43}, "agreement_on_the_change": "The methods agree on the sign. They span 3.5 percentage points, or 56% of their mean size.", "unstrained_crystal": {"space_group": "Im-3m (229)", "conventional_cell_to_which_the_indices_refer_as_a_mean_over_the_supercell": {"r2SCAN": {"a_ang": 3.597}, "PBEsol": {"a_ang": 3.578}, "RPBE": {"a_ang": 3.691}}, "volume_that_the_guest_adds_good_to_about_1_r2SCAN_ang3": 3.7, "guest_moment_r2SCAN_muB": 3.84, "structure_r2SCAN": {"cell_ang": [[3.597, 0.0, 5.087], [3.597, -5.087, 0.0], [3.597, 5.087, 0.0]], "atoms_ang": ["Cu 1.812 1.281 1.281", "Cu 3.597 2.543 2.543", "Cu 5.382 3.805 3.805", "Cu 1.812 -1.281 1.281", "Cu 3.597 0.000 2.524", "Cu 5.409 1.281 3.805", "Cu 3.597 2.524 0.000", "Cu 3.597 -2.543 2.543", "Cu 5.409 -1.281 3.805", "Cu 3.597 0.000 0.000", "Cu 5.382 1.281 1.281", "Cu 5.382 -3.805 3.805", "Cu 3.597 -2.524 0.000", "Cu 5.382 -1.281 1.281", "Cu 7.194 0.000 2.563", "Mn 0.000 0.000 0.000"]}}, "path_r2SCAN": {"columns": ["strain_percent", "stress_GPa", "energy_meV_per_atom", "volume_change_percent", "strain_along_x_percent", "strain_along_y_percent", "the_Cu–Cu_bond_that_stretches_most_ang", "moment_muB_per_cell"], "rows": ["0.0 | 0.0 | 0.0 | 0.0 | 0.0 | 0.0 | 2.524 | 4.34", "1.0 | 1.37 | 0.5 | 0.3 | -0.8 | 0.2 | 2.552 | 4.34", "2.5 | 3.0 | 2.9 | 0.7 | -2.1 | 0.4 | 2.595 | 4.34", "5.0 | 4.63 | 9.8 | 1.2 | -4.5 | 1.0 | 2.67 | 4.35", "6.2 | 4.93 | 13.9 | 1.4 | -5.8 | 1.3 | 2.708 | 4.35", "6.9 | 4.96 | 16.1 | 1.4 | -6.6 | 1.6 | 2.728 | 4.35", "7.5 | 4.97 | 18.2 | 1.5 | -7.3 | 1.8 | 2.746 | 4.35", "8.1 | 4.87 | 20.3 | 1.5 | -8.0 | 2.1 | 2.767 | 4.36", "8.8 | 4.69 | 22.4 | 1.5 | -8.8 | 2.4 | 2.785 | 4.36", "10.0 | 3.95 | 26.0 | 1.4 | -10.7 | 3.2 | 2.825 | 4.36"]}, "path_PBEsol_strain_percent_and_stress_GPa": "0.0 0.01; 1.0 1.45; 2.5 3.19; 5.0 4.95; 6.2 5.31; 7.5 5.39; 8.1 5.35; 8.8 5.15; 10.0 4.56", "path_RPBE_strain_percent_and_stress_GPa": "0.0 -0.03; 1.0 1.11; 2.5 2.47; 5.0 3.86; 6.2 4.16; 7.5 4.19; 8.8 4.08; 10.0 3.67", "at_the_highest_stress_r2SCAN": {"space_group": "Fmmm (69)", "stresses_xx_yy_zz_yz_xz_xy_GPa_tension_positive": [0.01, -0.01, 4.97, 0.0, 0.0, 0.0], "bonds_in_the_cell_with_their_lengths_unstrained_and_here_ang": ["2 Cu–Cu: 2.52 to 2.75", "4 Cu–Cu: 2.56 to 2.77", "4 Cu–Cu: 2.54 to 2.73", "4 Cu–Cu: 2.52 to 2.70", "2 Cu–Mn: 2.56 to 2.72", "2 Cu–Cu: 2.52 to 2.58", "4 Cu–Cu: 2.56 to 2.62", "7 more sets", "8 Cu–Cu: 2.54 to 2.51", "8 Cu–Cu: 2.56 to 2.52", "8 Cu–Cu: 2.52 to 2.48"], "structure": {"cell_ang": [[3.336, 0.0, 5.468], [3.336, -5.178, 0.0], [3.336, 5.178, 0.0]], "atoms_ang": ["Cu 1.692 1.308 1.385", "Cu 3.336 2.589 2.734", "Cu 4.981 3.870 4.083", "Cu 1.692 -1.308 1.385", "Cu 3.336 0.000 2.746", "Cu 5.028 1.308 4.083", "Cu 3.336 2.583 0.000", "Cu 3.336 -2.589 2.734", "Cu 5.028 -1.308 4.083", "Cu 3.336 0.000 0.000", "Cu 4.981 1.308 1.385", "Cu 4.981 -3.870 4.083", "Cu 3.336 -2.583 0.000", "Cu 4.981 -1.308 1.385", "Cu 6.672 0.000 2.723", "Mn 0.000 0.000 0.000"]}}, "run_times": ["r²SCAN relaxation of the crystal, in VASP, 2 runs (1 atoms): 19 to 227 s each on 16 vCPUs (AMD EPYC).", "r²SCAN relaxations of the crystal with its guest, in VASP (16 atoms): 2,684 s on 32 vCPUs (AMD EPYC).", "r²SCAN relaxations along the path, in VASP, 9 runs (16 atoms): 1,363 to 4,693 s each on 32 vCPUs (AMD EPYC, Intel Xeon).", "r²SCAN relaxations along the path, in VASP, 3 runs (1 atoms): 494 to 1,448 s each on 16 vCPUs (AMD EPYC).", "r²SCAN phonons and stiffness of the unstrained crystal, in VASP (32 atoms): 7,975 s on 32 vCPUs (AMD EPYC).", "r²SCAN phonons and stiffness of the strained crystal, in VASP (32 atoms): 3,327 s on 32 vCPUs (AMD EPYC).", "PBEsol relaxation of the crystal, in VASP (16 atoms): 374 s on 32 vCPUs (AMD EPYC).", "PBEsol relaxations along the path, in VASP, 4 runs (16 atoms): 1,206 to 2,173 s each on 32 vCPUs (AMD EPYC, Intel Xeon).", "PBEsol relaxation of the crystal, in VASP (1 atoms): 31 s on 16 vCPUs (AMD EPYC).", "PBEsol relaxations along the path, in VASP (1 atoms): 369 s on 16 vCPUs (AMD EPYC).", "RPBE relaxation of the crystal, in VASP (16 atoms): 399 s on 32 vCPUs (AMD EPYC).", "RPBE relaxations along the path, in VASP, 5 runs (16 atoms): 1,348 to 2,566 s each on 32 vCPUs (AMD EPYC, Intel Xeon).", "RPBE relaxation of the crystal, in VASP (1 atoms): 19 s on 16 vCPUs (AMD EPYC).", "RPBE relaxations along the path, in VASP (1 atoms): 271 s on 16 vCPUs (AMD EPYC)."]}